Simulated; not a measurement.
{"formula": "SrZrSi3O9", "space_group": "P-6c2", "property": "lattice thermal conductivity", "of": {"temperature_K": 300}, "method": {"name": "the phonons' Boltzmann equation with three-phonon, four-phonon and isotope scattering, and wave-like tunnelling between branches, on forces from r²SCAN", "program": "The DFT code, phono3py 4.13 and FourPhonon 1.3, with our own scripts for the force constants", "known_error": "In our test of r²SCAN near 300 K on 44 crystals that are bonded in three dimensions, it lay typically 13% above single crystals' measured values and 50% above polycrystals', and one in ten was off by a factor of 2."}, "notes": ["The crystal is taken as perfectly ordered, and any mixing of its elements on one kind of site, as in a solid solution, would usually lower the conductivity, and greatly if their masses differ widely.", "The conductivity is a mean over directions, for the perfect lattice as it is at 0 K, whether or not that survives to this temperature.", "The force constants were fitted to the forces in 50 randomly displaced supercells, with Born charges found by perturbation theory with r²SCAN.", "The strongest bonds set the cubic forces' share, which says little of a loosely held atom.", "The carriers' medians are weighted by the heat that each mode carries, and that of the free path needn't be the product of the other two. These medians follow whichever modes still carry the heat, so more scattering can raise them.", "Branches are counted from the lowest at each wavevector.", "The phonons' mesh has 245 wavevectors, and a listed mode's share of the heat is that of all its equivalent wavevectors together. The modes nearest Γ also stand for the longer waves that the mesh misses, so their shares, and those of the lowest frequencies, depend on the mesh.", "Tunnelling between branches is in the conductivity, and is left out of the shares of the heat and of the medians.", "An element's sites are numbered in the order in which the structure lists them.", "Wavevectors q are in the reciprocal axes of the conventional cell.", "The remaining notes are on the crystal's structure and ground state.", "The gap in r²SCAN is typically 20 to 30% too narrow, by our tests."], "values": {"conductivity_W_per_m_K": 3.1, "conductivity_by_axis_W_per_m_K": {"a": 2.7, "b": 2.7, "c": 4.0}, "isotopically_pure_conductivity_W_per_m_K": 3.1, "conductivity_in_100_nm_grains_W_per_m_K": 2.4, "conductivity_by_axis_within_one_100_nm_grain_W_per_m_K": {"a": 2.0, "b": 2.0, "c": 3.0}, "frequency_below_which_heat_is_carried_in_100_nm_grains_cm-1": {"50%": 85, "90%": 353}, "percent_of_heat_by_the_lowest_three_branches_in_100_nm_grains": 47, "lattice_thermal_diffusivity_mm2_per_s": 1.6, "isochoric_heat_capacity_MJ_per_m3_K": 2.0, "heat_carriers": {"median_free_path_nm": 21, "median_speed_km_per_s": 3.1, "median_lifetime_ps": 7.0, "percent_of_heat_capacity_that_carries_half_the_heat": 0.66}, "frequency_below_which_heat_is_carried_cm-1": {"50%": 56, "90%": 308}, "percent_of_heat_by_frequency_cm-1": {"0 to 50": 37, "50 to 100": 31, "100 to 150": 9, "150 to 200": 6, "200 to 250": 3, "250 to 300": 4, "300 to 350": 3, "350 to 400": 1, "400 to 450": 2, "over 450": 4}, "percent_of_heat_by_branch": {"1": 19, "2": 26, "3": 16, "4": 2, "5": 2, "6": 2, "7 to 84": 34}, "modes_that_carry_the_most_heat": [{"branch": 2, "at": "q = (1/7, 0, 1/5)", "equivalent_wavevectors": 12, "frequency_cm-1": 39, "speed_km_per_s": 3.4, "lifetime_ps": 28, "percent_of_heat": 10.0}, {"branch": 3, "at": "q = (1/7, 0, 0)", "equivalent_wavevectors": 6, "frequency_cm-1": 56, "speed_km_per_s": 6.4, "lifetime_ps": 8.2, "percent_of_heat": 6.4}, {"branch": 1, "at": "q = (1/7, 0, 0)", "equivalent_wavevectors": 6, "frequency_cm-1": 30, "speed_km_per_s": 3.4, "lifetime_ps": 29, "percent_of_heat": 6.1}, {"branch": 3, "at": "q = (0, 0, 1/5)", "equivalent_wavevectors": 2, "frequency_cm-1": 50, "speed_km_per_s": 7.2, "lifetime_ps": 18, "percent_of_heat": 4.8}, {"branch": 2, "at": "q = (1/7, 0, 0)", "equivalent_wavevectors": 6, "frequency_cm-1": 31, "speed_km_per_s": 3.4, "lifetime_ps": 22, "percent_of_heat": 4.8}, {"branch": 1, "at": "q = (0, 0, 1/5)", "equivalent_wavevectors": 2, "frequency_cm-1": 25, "speed_km_per_s": 3.9, "lifetime_ps": 44, "percent_of_heat": 3.5}, {"branch": 2, "at": "q = (0, 0, 1/5)", "equivalent_wavevectors": 2, "frequency_cm-1": 25, "speed_km_per_s": 3.9, "lifetime_ps": 44, "percent_of_heat": 3.5}, {"branch": 1, "at": "q = (1/7, 0, 1/5)", "equivalent_wavevectors": 12, "frequency_cm-1": 38, "speed_km_per_s": 3.1, "lifetime_ps": 11, "percent_of_heat": 3.2}], "heat_capacity_weighted_anharmonic_linewidth_percent_of_frequency": 1.8, "cubic_forces_at_classical_thermal_displacements_percent_of_harmonic": 13, "four_phonon_percent_of_heat_carrying_phonons_scattering": 8, "tunnelling_percent_of_conductivity": 14}, "structure": {"cell": {"a": 6.632, "c": 10.071}, "sites": [["Sr", "2a", 0, 0, 0], ["Zr", "2c", "1/3", "2/3", 0], ["Si", "6k", 0.4323, 0.0531, 0.25], ["O", "6k", 0.4202, 0.2929, 0.25], ["O", "12l", 0.0866, 0.3917, 0.1162]], "relaxed_in": "r²SCAN", "starting_structure": "a guess, made by putting other elements into a known structure and scaling its cell"}, "ground_state": {"method": "r²SCAN", "program": "dft", "energy_above_hull_meV_per_atom": 10, "magnetic_order": "none"}, "notes_on_the_results": {"notes": ["The conductivity would be 7% higher without four-phonon scattering, and unchanged in the relaxation-time approximation.", "Our own correction for the longest sound waves, which phono3py's mesh samples poorly, gives 15% of the conductivity.", "The grains' walls are taken to scatter every phonon. The conductivity in grains includes 0.44 W/(m K) of tunnelling, which was calculated again with the walls' scattering added to the modes' widths. The values by axis within one grain include tunnelling.", "Tunnelling isn't calculated again for the mean values without four-phonon scattering and with one isotope of each element, but is held at 0.43 W/(m K).", "By the fitted force constants, the lowest optical mode at Γ is 81 cm⁻¹, moving the atoms mostly along c, with 78% of its kinetic energy on Sr; and the lowest mode of the waves that double the cell, at M, is 54 cm⁻¹, moving the atoms mostly along c, with 70% of its kinetic energy on Sr and 22% on O (14% on O2). A mode can be low because its atoms are heavy, so these shares needn't show which atom is held most loosely.", "A separate calculation of its harmonic spectrum, by frozen waves, found no imaginary mode at its own wavevectors."]}, "run_times": {"this_property": ["Drawing of randomly displaced supercells: 2 s on 4 vCPUs (Intel Xeon).", "r²SCAN single point, 50 runs: from 6 s (112 atoms, 2 k-points) to 1.7 min (140 atoms, 6 k-points) on 16 vCPUs, summing to 20 min.", "r²SCAN single point, 4 runs: from 21 s (112 atoms, 1 k-point) to 23 s (84 atoms, 2 k-points) on 4 vCPUs (Intel Xeon), summing to 86 s.", "r²SCAN DFPT permittivity and Born charges with their ground state (28 atoms, 48 k-points, further k-points of its own for the field's response): 18 s on 16 vCPUs (Intel Xeon).", "phono3py and FourPhonon, phonon Boltzmann transport with three-phonon scattering and randomly sampled four-phonon processes, after a fit of force constants to given forces (28 atoms, 245 three-phonon q-points): 4.0 min on 16 vCPUs (AMD EPYC).", "Together these used 6.6 vCPU-hours."]}}